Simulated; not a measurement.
{"series": "Thermal ALD on γ-TiAl(110) from Ti(CH3)Cl3", "what_changes": "the co-reactant", "about": "These values are gathered from the members' own records, and the series may have further members that aren't given here. A pair of members is compared in the methods that have both. The methods disagree on it if two put it in opposite orders, each by more than any stated margin, and it's otherwise too close to tell if one is within that margin. Signs are counted likewise. A percentage is null where the mean size is within the margin. Agreement between methods doesn't show that they're right.", "quantities": [{"quantity": "the width of the film's window of self-limited growth up to 400 °C, in K (25 for each temperature in it)", "methods_and_checks": ["Our own mean-field simulations of thermal ALD on one face of the film, every 25 °C from 50 to 650 °C, with rate constants from plane-wave DFT: rev-vdW-DF2's structures and vibrations, and each functional's single points. Doses are 10 Pa of the precursor for 2 s and 100 Pa of each co-reactant for 10 s. optB88-vdW is close kin to rev-vdW-DF2, and RPBE has no dispersion, which can give a molecule a false barrier to landing. The model has only the film's own surface and buries free carbon only where a quantity says so, so it can miss the decomposition that ends a real window. It assumes that by-products never return, so that an uphill cycle can run, that a dose of Si or B limits itself, and that just one layer of a compound film can react in a cycle, and mixes freely. It also assumes that H and a co-reactant's own species don't crowd the precursor's, though in DFT's layers they do. Many windows rest on that, so a note gives rev-vdW-DF2's value with shared crowding where it differs. Each cycle has its own list of steps, whose choice can change a carbon-bearing precursor's growth hundreds of times, and decide whether there is any. A full layer can jam, since a step's products need their whole size in it, which can give a false lack of growth. Growth can be very sensitive to those sizes: making one residue 7% smaller cut one cycle's a hundredfold, and giving fragments that differ only in H their own sizes, in place of one, moved some onsets by over 200 K, in several functionals alike. Growth counts as the film's where it's near its composition, the precursor doesn't go on depositing with its residues, and no one foreign solid stays favoured, with over one atom a nm² of its foreign elements on the face, through all the doses (in unlimited growth, the precursor's) of the last cycle, or of most of the last ones where they swing. One usually is after some dose, so a real film may be impure. Growth doesn't count as self-limited where a longer dose of the precursor, or of a co-reactant with Al or Zn, was found to raise the deposit steeply, to several layers. All four functionals put every checked deposition from a halide, a carbonyl or RuO4 too far uphill, by about half of its enthalpy's mean size, so a lack of growth, or etching, may be false even where they agree. This model missed our pass mark against published processes (70% of each outcome right, and temperatures within 50 K, better than guessing their median and 75% in order). So did an earlier version, whose cases guided its changes. It ran at its own doses, on flat faces, and is fitted to no case, but wasn't built blind to any. Growth counted, self-limited or not, at any temperature that the paper tried, unless one foreign solid stayed favoured. The figures are rev-vdW-DF2's. Its new cases are too few for a pass. Of 6 processes that grew the metal, it grew it in 3, but all of those are just old cases with one more dose. In 6 that grew an oxide or a nitride, it grew no metal, but nothing else either. For 7 precursors, its temperatures of decomposition were a mean 219 K from the published ones (42% of the absolute temperature; +162 K with its sign), or 120 K (23%; +40 K) if their carbon can become graphite, against 85 K for guessing their median. Many of the published ones are only upper bounds, and one is disputed. On the old cases, which are no test of the changes, it grew the metal in 19 of the 24 that did (RPBE in 4, and rev-vdW-DF2 in 2 if every adsorbate crowds every other), and wrongly in 3 of the 11 that didn't. It was off by 78 K (16%; +58 K) in 18 lowest reported temperatures of growth, against 47 K for guessing, and by 267 K (50%; +255 K) in 8 of decomposition, or 126 K (24%; +37 K) with graphite, against 86 K. Temperatures outside 50 to 650 °C count as those ends, and without graphite 9 of the 15 precursors didn't decompose below 650 °C. Most of the processes that grew the metal burn the ligands of Ru, Rh or Ir, and none confirms the model's growth from a chloride, or of a silicide or an aluminide. The model also missed our pass mark on published processes for Co, Cu, Ni, Pt, W and four nitrides, with no silicide or aluminide among them. They were listed beforehand, but the model was then changed after runs on closely related cycles, and a few weren't calculated. In rev-vdW-DF2 it grew the metal in 13 of 15 that did (7 if every adsorbate crowds every other, and 4 in RPBE), though two of those were only a Cu precursor's own decomposition. The count stayed at 13 until more of nitrogen's steps were added, which made it 14, but that came after these results had been seen, so the gain is no test. It grew the metal in just 2 of 12 more that had been set aside as poorer tests. It grew a conducting nitride in 2 of 10 that did, and only from 450 °C. Of 28 that gave an oxide, another nitride or nothing, it wrongly grew the conductor in 11 (4 with that crowding), and nothing in 14. With O₂ or O₃ as the only co-reactant, all 12 processes of Co, Cu, Ni and W really gave oxides, but it gave the metal in 7. It was off by a mean 122 K (23% of the absolute temperature; +89 K with its sign) in 11 lowest reported temperatures of growth, most of all on the nitrides, against 79 K for guessing their median. In 11 temperatures of decomposition, many only bounds and none on Cu or Ni, it was off by 264 K (51%; +264 K), or 135 K (26%; +84 K) with graphite, against 66 K. Those figures count as 650 °C the 2 that didn't grow below that, and the 7 that didn't decompose (1 with graphite)."], "members": [{"member": "Al(C2H5)3", "note": "Any metal from the precursor by itself grows at this compound face's rates, though it would soon cover the face, so such growth may be false. The precursor's carbon has no sink in the model's main runs, so any that stays shuts the face, and limits the growth by assumption. A lack of deposition by the precursor alone, or a window's upper end, is therefore no sign that it's stable. In the other limit, if its carbon can also become graphite with no barrier, which may be too easy, the precursor alone first goes on depositing at 175 °C in rev-vdW-DF2. Only bare C atoms and chains become graphite, so any other fragments can jam the face, and delay that by over 100 K. TiCl3 leaves as fast as its vapour pressure in the model allows at 200 °C in r²SCAN+rVV10. That rate is an upper bound, and the pressure can be several powers of ten off, so any etching, onset or end of growth there is unsure. Near or below the simulated amounts of C*, DFT's layers rebuild the face or react, so their saturation is unsure, and a real face may go on reacting.", "rev-vdW-DF2": 0.0, "r²SCAN+rVV10": 0.0, "optB88-vdW": 0.0, "RPBE": 0.0}, {"member": "Al(CH3)2Cl and then H2", "note": "Any metal from the precursor by itself grows at this compound face's rates, though it would soon cover the face, so such growth may be false. The precursor's carbon has no sink in the model's main runs, so any that stays shuts the face, and limits the growth by assumption. A lack of deposition by the precursor alone, or a window's upper end, is therefore no sign that it's stable. In the other limit, if its carbon can also become graphite with no barrier, which may be too easy, the precursor alone first goes on depositing at 175 °C in rev-vdW-DF2. Only bare C atoms and chains become graphite, so any other fragments can jam the face, and delay that by over 100 K. TiCl3 leaves as fast as its vapour pressure in the model allows at 200 °C in r²SCAN+rVV10. That rate is an upper bound, and the pressure can be several powers of ten off, so any etching, onset or end of growth there is unsure. Near or below the simulated amounts of C*, DFT's layers rebuild the face or react, so their saturation is unsure, and a real face may go on reacting.", "rev-vdW-DF2": 0.0, "r²SCAN+rVV10": 0.0, "optB88-vdW": 0.0, "RPBE": 0.0}, {"member": "Al(CH3)3", "note": "Any metal from the precursor by itself grows at this compound face's rates, though it would soon cover the face, so such growth may be false. The precursor's carbon has no sink in the model's main runs, so any that stays shuts the face, and limits the growth by assumption. A lack of deposition by the precursor alone, or a window's upper end, is therefore no sign that it's stable. In the other limit, if its carbon can also become graphite with no barrier, which may be too easy, the precursor alone first goes on depositing at 175 °C in rev-vdW-DF2. Only bare C atoms and chains become graphite, so any other fragments can jam the face, and delay that by over 100 K. TiCl3 leaves as fast as its vapour pressure in the model allows at 200 °C in r²SCAN+rVV10. That rate is an upper bound, and the pressure can be several powers of ten off, so any etching, onset or end of growth there is unsure. Near or below the simulated amounts of C*, DFT's layers rebuild the face or react, so their saturation is unsure, and a real face may go on reacting.", "rev-vdW-DF2": 0.0, "r²SCAN+rVV10": 0.0, "optB88-vdW": 0.0, "RPBE": 0.0}, {"member": "Al(CH3)3 and then H2", "note": "Any metal from the precursor by itself grows at this compound face's rates, though it would soon cover the face, so such growth may be false. The precursor's carbon has no sink in the model's main runs, so any that stays shuts the face, and limits the growth by assumption. A lack of deposition by the precursor alone, or a window's upper end, is therefore no sign that it's stable. In the other limit, if its carbon can also become graphite with no barrier, which may be too easy, the precursor alone first goes on depositing at 175 °C in rev-vdW-DF2. Only bare C atoms and chains become graphite, so any other fragments can jam the face, and delay that by over 100 K. TiCl3 leaves as fast as its vapour pressure in the model allows at 200 °C in r²SCAN+rVV10. That rate is an upper bound, and the pressure can be several powers of ten off, so any etching, onset or end of growth there is unsure. Near or below the simulated amounts of C*, DFT's layers rebuild the face or react, so their saturation is unsure, and a real face may go on reacting.", "rev-vdW-DF2": 0.0, "r²SCAN+rVV10": 0.0, "optB88-vdW": 0.0, "RPBE": 0.0}, {"member": "Al(CH3CH(CH2)CH3)3", "note": "Any metal from the precursor by itself grows at this compound face's rates, though it would soon cover the face, so such growth may be false. The precursor's carbon has no sink in the model's main runs, so any that stays shuts the face, and limits the growth by assumption. A lack of deposition by the precursor alone, or a window's upper end, is therefore no sign that it's stable. In the other limit, if its carbon can also become graphite with no barrier, which may be too easy, the precursor alone first goes on depositing at 175 °C in rev-vdW-DF2. Only bare C atoms and chains become graphite, so any other fragments can jam the face, and delay that by over 100 K. TiCl3 leaves as fast as its vapour pressure in the model allows at 200 °C in r²SCAN+rVV10. That rate is an upper bound, and the pressure can be several powers of ten off, so any etching, onset or end of growth there is unsure. Near or below the simulated amounts of C*, DFT's layers rebuild the face or react, so their saturation is unsure, and a real face may go on reacting.", "rev-vdW-DF2": 0.0, "r²SCAN+rVV10": 0.0, "optB88-vdW": 0.0, "RPBE": 0.0}, {"member": "Al(N(CH3)2)3 and then H2", "note": "Any metal from the precursor by itself grows at this compound face's rates, though it would soon cover the face, so such growth may be false. The precursor's carbon has no sink in the model's main runs, so any that stays shuts the face, and limits the growth by assumption. A lack of deposition by the precursor alone, or a window's upper end, is therefore no sign that it's stable. In the other limit, if its carbon can also become graphite with no barrier, which may be too easy, the precursor alone first goes on depositing at 175 °C in rev-vdW-DF2. Only bare C atoms and chains become graphite, so any other fragments can jam the face, and delay that by over 100 K. TiCl3 leaves as fast as its vapour pressure in the model allows at 200 °C in r²SCAN+rVV10. That rate is an upper bound, and the pressure can be several powers of ten off, so any etching, onset or end of growth there is unsure. Near or below the simulated amounts of C* and N*, DFT's layers rebuild the face or react, so their saturation is unsure, and a real face may go on reacting.", "rev-vdW-DF2": 0.0, "r²SCAN+rVV10": 0.0, "optB88-vdW": 0.0, "RPBE": 0.0}, {"member": "AlCl3 and then H2", "note": "Any metal from the precursor by itself grows at this compound face's rates, though it would soon cover the face, so such growth may be false. The precursor's carbon has no sink in the model's main runs, so any that stays shuts the face, and limits the growth by assumption. A lack of deposition by the precursor alone, or a window's upper end, is therefore no sign that it's stable. In the other limit, if its carbon can also become graphite with no barrier, which may be too easy, the precursor alone first goes on depositing at 175 °C in rev-vdW-DF2. Only bare C atoms and chains become graphite, so any other fragments can jam the face, and delay that by over 100 K. TiCl3 leaves as fast as its vapour pressure in the model allows at 200 °C in r²SCAN+rVV10. That rate is an upper bound, and the pressure can be several powers of ten off, so any etching, onset or end of growth there is unsure. At 200 °C in optB88-vdW the cycles don't settle, but swing, and their mean is given. Such swings need the model's uniform layer, and may not be real. Up to 400 °C the film is etched as TiCl4 in only some functionals (275 °C in rev-vdW-DF2; 250 to 300 °C in optB88-vdW; 200 to 400 °C in RPBE), so that may be their error. Up to 400 °C the film is etched as TiCl3 in only some functionals (350 to 400 °C in rev-vdW-DF2; 350 to 400 °C in optB88-vdW), so that may be their error. Near or below the simulated amounts of C*, DFT's layers rebuild the face or react, so their saturation is unsure, and a real face may go on reacting.", "rev-vdW-DF2": 0.0, "r²SCAN+rVV10": 0.0, "optB88-vdW": 0.0, "RPBE": 0.0}, {"member": "AlH(CH3)2", "note": "Any metal from the precursor by itself grows at this compound face's rates, though it would soon cover the face, so such growth may be false. The precursor's carbon has no sink in the model's main runs, so any that stays shuts the face, and limits the growth by assumption. A lack of deposition by the precursor alone, or a window's upper end, is therefore no sign that it's stable. In the other limit, if its carbon can also become graphite with no barrier, which may be too easy, the precursor alone first goes on depositing at 175 °C in rev-vdW-DF2. Only bare C atoms and chains become graphite, so any other fragments can jam the face, and delay that by over 100 K. TiCl3 leaves as fast as its vapour pressure in the model allows at 200 to 250 °C in r²SCAN+rVV10. That rate is an upper bound, and the pressure can be several powers of ten off, so any etching, onset or end of growth there is unsure. In rev-vdW-DF2 at 175 to 350 °C a dose converts or removes nearly all of the main solid in the one layer within reach, so with a deeper reach it might go on. Near or below the simulated amounts of C*, DFT's layers rebuild the face or react, so their saturation is unsure, and a real face may go on reacting.", "rev-vdW-DF2": 0.0, "r²SCAN+rVV10": 0.0, "optB88-vdW": 0.0, "RPBE": 0.0}, {"member": "AlH3(N(CH3)3)", "note": "Any metal from the precursor by itself grows at this compound face's rates, though it would soon cover the face, so such growth may be false. The precursor's carbon has no sink in the model's main runs, so any that stays shuts the face, and limits the growth by assumption. A lack of deposition by the precursor alone, or a window's upper end, is therefore no sign that it's stable. In the other limit, if its carbon can also become graphite with no barrier, which may be too easy, the precursor alone first goes on depositing at 175 °C in rev-vdW-DF2. Only bare C atoms and chains become graphite, so any other fragments can jam the face, and delay that by over 100 K. No calculated solid limits how fast AlH3 can leave, so that volatility is assumed. TiCl3 leaves as fast as its vapour pressure in the model allows at 200 °C in r²SCAN+rVV10. That rate is an upper bound, and the pressure can be several powers of ten off, so any etching, onset or end of growth there is unsure. In rev-vdW-DF2 at 200 to 400 °C a dose converts or removes nearly all of the main solid in the one layer within reach, so with a deeper reach it might go on. Near or below the simulated amounts of C*, DFT's layers rebuild the face or react, so their saturation is unsure, and a real face may go on reacting.", "rev-vdW-DF2": 0.0, "r²SCAN+rVV10": 0.0, "optB88-vdW": 0.0, "RPBE": 0.0}, {"member": "AlI3 and then H2", "note": "Any metal from the precursor by itself grows at this compound face's rates, though it would soon cover the face, so such growth may be false. The precursor's carbon has no sink in the model's main runs, so any that stays shuts the face, and limits the growth by assumption. A lack of deposition by the precursor alone, or a window's upper end, is therefore no sign that it's stable. In the other limit, if its carbon can also become graphite with no barrier, which may be too easy, the precursor alone first goes on depositing at 175 °C in rev-vdW-DF2. Only bare C atoms and chains become graphite, so any other fragments can jam the face, and delay that by over 100 K. TiCl3 leaves as fast as its vapour pressure in the model allows at 175 °C in rev-vdW-DF2; 200 °C in r²SCAN+rVV10; 225 °C in optB88-vdW. That rate is an upper bound, and the pressure can be several powers of ten off, so any etching, onset or end of growth there is unsure. At 75 °C in rev-vdW-DF2 the cycles don't settle, but swing, and their mean is given. Such swings need the model's uniform layer, and may not be real. In rev-vdW-DF2 at 350 to 400 °C a dose converts or removes nearly all of the main solid in the one layer within reach, so with a deeper reach it might go on. Near or below the simulated amounts of C* and I*, DFT's layers rebuild the face or react, so their saturation is unsure, and a real face may go on reacting.", "rev-vdW-DF2": 0.0, "r²SCAN+rVV10": 0.0, "optB88-vdW": 0.0, "RPBE": 0.0}], "agreement": {"margin": 25.0, "all methods but RPBE": {"on_each_member's_sign": {"agree": 0, "disagree": 0, "too_close_to_tell": 10}, "on_each_pair's_order": {"agree": 0, "disagree": 0, "too_close_to_tell": 45}}, "all methods": {"on_each_member's_sign": {"agree": 0, "disagree": 0, "too_close_to_tell": 10}, "on_each_pair's_order": {"agree": 0, "disagree": 0, "too_close_to_tell": 45}}, "r²SCAN+rVV10 against rev-vdW-DF2": {"on_each_member's_sign": {"agree": 0, "disagree": 0, "too_close_to_tell": 10}, "on_each_pair's_order": {"agree": 0, "disagree": 0, "too_close_to_tell": 45}, "mean_difference": 0.0, "mean_absolute_difference_as_percent_of_the_mean_size": null, "mean_absolute_difference_in_changes_between_members_as_percent_of_their_mean_size": null}, "optB88-vdW against rev-vdW-DF2": {"on_each_member's_sign": {"agree": 0, "disagree": 0, "too_close_to_tell": 10}, "on_each_pair's_order": {"agree": 0, "disagree": 0, "too_close_to_tell": 45}, "mean_difference": 0.0, "mean_absolute_difference_as_percent_of_the_mean_size": null, "mean_absolute_difference_in_changes_between_members_as_percent_of_their_mean_size": null}, "RPBE against rev-vdW-DF2": {"on_each_member's_sign": {"agree": 0, "disagree": 0, "too_close_to_tell": 10}, "on_each_pair's_order": {"agree": 0, "disagree": 0, "too_close_to_tell": 45}, "mean_difference": 0.0, "mean_absolute_difference_as_percent_of_the_mean_size": null, "mean_absolute_difference_in_changes_between_members_as_percent_of_their_mean_size": null}}}]}